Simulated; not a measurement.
{"series": "Adsorption of CO2 on wurtzite ZnO(10-10)", "what_changes": "how the surface is ended", "about": "These values are gathered from the members' own records, and the series may have further members that aren't given here. A pair of members is compared in the methods that have both. The methods disagree on it if two put it in opposite orders, each by more than any stated margin, and it's otherwise too close to tell if one is within that margin. Signs are counted likewise. A percentage is null where the mean size is within the margin. Agreement between methods doesn't show that they're right.", "quantities": [{"quantity": "adsorption energy, in eV", "methods_and_checks": ["Plane-wave PAW DFT, with one adsorbate in a periodic slab's cell. A learned potential proposed the poses, r²SCAN+rVV10 relaxed the best, and the other functionals took its lowest structure, which they relaxed again on metals and left as it was elsewhere, so another form may be lower in them. Each value is for the lowest structure found in which the adsorbate stays whole, counted from the clean slab and the free adsorbate, and is negative for binding. A member that reacted in every start, or in effect in its lowest structure, is missing. Reactions weren't searched for and no barrier was calculated, so a member with no remark on a lower product may be only metastable too. Members can also differ in their cell, as each one's coverage shows, and unlike surfaces in their slab's thickness and in how fully they're ended."], "members": [{"member": "bare wurtzite ZnO(10-10)", "note": "0.7 per nm²; C bonded to the surface's O at 1.37 Å", "r²SCAN+rVV10": -1.28, "rev-vdW-DF2": -1.03, "RPBE-D3": -0.8, "HSE06-D3": -1.3, "ωB97M-V": -1.38}, {"member": "fluorinated wurtzite ZnO(10-10), with 11.9 F per nm²", "note": "0.7 per nm²; no bond to the surface; counted from a metastable form of the clean slab; its class is unchecked against measurements", "r²SCAN+rVV10": -0.39, "rev-vdW-DF2": -0.21, "RPBE-D3": -0.19, "HSE06-D3": -0.27, "ωB97M-V": -0.36}, {"member": "hydroxylated wurtzite ZnO(10-10), with 3.0 terminal OH, 3.0 bridging OH and 3.0 H₂O per nm²", "note": "0.7 per nm²; no bond to the surface; the search also met a lower product of a reaction, at -0.62 eV in r²SCAN+rVV10; its class is unchecked against measurements", "r²SCAN+rVV10": -0.39, "rev-vdW-DF2": -0.27, "RPBE-D3": -0.3, "HSE06-D3": -0.31, "ωB97M-V": -0.35}], "agreement": {"margin": 0.05, "all methods": {"on_each_member's_sign": {"agree": 3, "disagree": 0}, "on_each_pair's_order": {"agree": 2, "disagree": 0, "too_close_to_tell": 1}}, "rev-vdW-DF2 against r²SCAN+rVV10": {"on_each_member's_sign": {"agree": 3, "disagree": 0}, "on_each_pair's_order": {"agree": 2, "disagree": 0, "too_close_to_tell": 1}, "mean_difference": 0.183, "mean_absolute_difference_as_percent_of_the_mean_size": 26.7, "mean_absolute_difference_in_changes_between_members_as_percent_of_their_mean_size": 14.6}, "RPBE-D3 against r²SCAN+rVV10": {"on_each_member's_sign": {"agree": 3, "disagree": 0}, "on_each_pair's_order": {"agree": 2, "disagree": 0, "too_close_to_tell": 1}, "mean_difference": 0.257, "mean_absolute_difference_as_percent_of_the_mean_size": 37.4, "mean_absolute_difference_in_changes_between_members_as_percent_of_their_mean_size": 43.8}, "HSE06-D3 against r²SCAN+rVV10": {"on_each_member's_sign": {"agree": 3, "disagree": 0}, "on_each_pair's_order": {"agree": 2, "disagree": 0, "too_close_to_tell": 1}, "mean_difference": 0.06, "mean_absolute_difference_as_percent_of_the_mean_size": 10.7, "mean_absolute_difference_in_changes_between_members_as_percent_of_their_mean_size": 15.7}, "ωB97M-V against r²SCAN+rVV10": {"on_each_member's_sign": {"agree": 3, "disagree": 0}, "on_each_pair's_order": {"agree": 2, "disagree": 0, "too_close_to_tell": 1}, "mean_difference": -0.01, "mean_absolute_difference_as_percent_of_the_mean_size": 8.3, "mean_absolute_difference_in_changes_between_members_as_percent_of_their_mean_size": 15.7}}}]}